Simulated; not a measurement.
{"series": "Reactions of Ru(CH2CHCH2)2(cod) in the gas: exchange at Ru–CH2CHCH2", "what_changes": "the other molecule", "about": "These values are gathered from the members' own records, and the series may have further members that aren't given here. A pair of members is compared in the methods that have both. The methods disagree on it if two put it in opposite orders, each by more than any stated margin, and it's otherwise too close to tell if one is within that margin. Signs are counted likewise. A percentage is null where the mean size is within the margin. Agreement between methods doesn't show that they're right.", "quantities": [{"quantity": "the reaction's enthalpy at 298 K, in kJ/mol", "methods_and_checks": ["Single points in def2-TZVPD in PySCF, on ωB97X-D3(BJ) structures (or in a few cases ωB97X-V's) that the learned potential OrbMol-v2 proposed, with harmonic thermal terms. Each is one reaction of free molecules in the gas, which was listed by rule, and the pair may react faster in another way. Against measurements on small molecules, ωB97M-V missed three of our five marks. Its reaction enthalpies are off by 7 kJ/mol on average (8%) in 27 cases with no transition metal, which passed, and by 20 (24%) in 14 with one, which missed. Its 16 rates of abstraction are off threefold on average, which passed. Its 12 other rates are off twentyfold, and their changes between like cases by 106%, which missed. The worst are its only two of transition metals: Ti(NMe2)4 with NH3 is ten million times too slow, for no known reason, and Fe(CO)4 with H2, which changes spin, 20,000 times too fast. Its 20 activation energies are off by 7 kJ/mol (42%), which missed. In that order CCSD(T), which lacks that Ti case, is off by 6%, 16%, elevenfold, eightfold and 21%. Four more cases have no calculated rate. Nearly all the rates are of silanes and germanes, and none is of Mo, W, Ru, Rh or Ir, nor of an exchange between centres, a silylation, an addition to an oxo or a transfer of O."], "members": [{"member": "Ru(CH2CHCH2)2(cod) + Al(CH3)3 → Ru(CH2CHCH2)(CH3)(cod) + Al(CH2CHCH2)(CH3)2 (cod is 1,5-cyclooctadiene, C8H12)", "note": "Its own record has doubts.", "ωB97M-V": 128.5, "PW6B95-D3(BJ)": 126.2, "PBE0-D3(BJ)": 119.9, "r²SCAN-D4": 116.7}, {"member": "Ru(CH2CHCH2)2(cod) + AlCl3 → Ru(CH2CHCH2)(cod)Cl + Al(CH2CHCH2)Cl2 (cod is 1,5-cyclooctadiene, C8H12)", "ωB97M-V": 126.9, "PW6B95-D3(BJ)": 118.8, "PBE0-D3(BJ)": 117.6, "r²SCAN-D4": 117.7}, {"member": "Ru(CH2CHCH2)2(cod) + AlH3 → RuH(CH2CHCH2)(cod) + AlH2(CH2CHCH2) (cod is 1,5-cyclooctadiene, C8H12)", "note": "Its own record has doubts.", "ωB97M-V": 48.8, "PW6B95-D3(BJ)": 44.5, "PBE0-D3(BJ)": 34.5, "r²SCAN-D4": 29.9}, {"member": "Ru(CH2CHCH2)2(cod) + BH3 → RuH(CH2CHCH2)(cod) + BH2CH2CHCH2 (cod is 1,5-cyclooctadiene, C8H12)", "note": "Its own record has doubts.", "ωB97M-V": 52.3, "PW6B95-D3(BJ)": 49.7, "PBE0-D3(BJ)": 37.8, "r²SCAN-D4": 38.6}, {"member": "Ru(CH2CHCH2)2(cod) + CH3OH → Ru(CH2CHCH2)(CH3O)(cod) + CH3CHCH2 (cod is 1,5-cyclooctadiene, C8H12)", "ωB97M-V": 57.1, "PW6B95-D3(BJ)": 57.3, "PBE0-D3(BJ)": 58.0, "r²SCAN-D4": 44.8}, {"member": "Ru(CH2CHCH2)2(cod) + HCOOH → Ru(CH2CHCH2)(HCOO)(cod) + CH3CHCH2 (cod is 1,5-cyclooctadiene, C8H12)", "note": "Its own record has doubts.", "ωB97M-V": -30.2, "PW6B95-D3(BJ)": -27.2, "PBE0-D3(BJ)": -18.6, "r²SCAN-D4": -35.6}, {"member": "Ru(CH2CHCH2)2(cod) + HCl → Ru(CH2CHCH2)(cod)Cl + CH3CHCH2 (cod is 1,5-cyclooctadiene, C8H12)", "ωB97M-V": -7.5, "PW6B95-D3(BJ)": -15.8, "PBE0-D3(BJ)": -12.6, "r²SCAN-D4": -16.6}, {"member": "Ru(CH2CHCH2)2(cod) + HI → Ru(CH2CHCH2)(cod)I + CH3CHCH2 (cod is 1,5-cyclooctadiene, C8H12)", "ωB97M-V": -32.4, "PW6B95-D3(BJ)": -40.2, "PBE0-D3(BJ)": -40.8, "r²SCAN-D4": -33.7}, {"member": "Ru(CH2CHCH2)2(cod) + N2H4 → Ru(CH2CHCH2)(NH2NH)(cod) + CH3CHCH2 (cod is 1,5-cyclooctadiene, C8H12)", "note": "Its own record has doubts.", "ωB97M-V": 17.4, "PW6B95-D3(BJ)": 16.4, "PBE0-D3(BJ)": 14.0, "r²SCAN-D4": 1.8}, {"member": "Ru(CH2CHCH2)2(cod) + Si2H6 → Ru(CH2CHCH2)(SiH3)(cod) + SiH3CH2CHCH2 (cod is 1,5-cyclooctadiene, C8H12)", "note": "Its own record has doubts.", "ωB97M-V": 18.8, "PW6B95-D3(BJ)": 21.3, "PBE0-D3(BJ)": 19.6, "r²SCAN-D4": 21.2}, {"member": "Ru(CH2CHCH2)2(cod) + Si2H6 → RuH(CH2CHCH2)(cod) + CH2CHCH2SiH2SiH3 (cod is 1,5-cyclooctadiene, C8H12)", "ωB97M-V": 72.0, "PW6B95-D3(BJ)": 75.8, "PBE0-D3(BJ)": 63.4, "r²SCAN-D4": 66.6}, {"member": "Ru(CH2CHCH2)2(cod) + SiH2Cl2 → Ru(CH2CHCH2)(cod)Cl + SiH2ClCH2CHCH2 (cod is 1,5-cyclooctadiene, C8H12)", "note": "Its own record has doubts.", "ωB97M-V": 77.9, "PW6B95-D3(BJ)": 73.0, "PBE0-D3(BJ)": 70.6, "r²SCAN-D4": 70.9}, {"member": "Ru(CH2CHCH2)2(cod) + SiH3N(CH3)2 → Ru(CH2CHCH2)(N(CH3)2)(cod) + SiH3CH2CHCH2 (cod is 1,5-cyclooctadiene, C8H12)", "note": "Its own record has doubts.", "ωB97M-V": 145.0, "PW6B95-D3(BJ)": 144.3, "PBE0-D3(BJ)": 139.3, "r²SCAN-D4": 137.0}, {"member": "Ru(CH2CHCH2)2(cod) + SiH4 → Ru(CH2CHCH2)(SiH3)(cod) + CH3CHCH2 (cod is 1,5-cyclooctadiene, C8H12)", "note": "Its own record has doubts.", "ωB97M-V": 22.3, "PW6B95-D3(BJ)": 15.7, "PBE0-D3(BJ)": 10.2, "r²SCAN-D4": 15.9}, {"member": "Ru(CH2CHCH2)2(cod) + Zn(C2H5)2 → Ru(CH2CHCH2)(C2H5)(cod) + Zn(CH2CHCH2)(C2H5) (cod is 1,5-cyclooctadiene, C8H12)", "ωB97M-V": 80.7, "PW6B95-D3(BJ)": 81.3, "PBE0-D3(BJ)": 76.5, "r²SCAN-D4": 76.5}], "agreement": {"margin": 4.0, "all methods": {"on_each_member's_sign": {"agree": 14, "disagree": 0, "too_close_to_tell": 1}, "on_each_pair's_order": {"agree": 97, "disagree": 0, "too_close_to_tell": 8}}, "PW6B95-D3(BJ) against ωB97M-V": {"on_each_member's_sign": {"agree": 15, "disagree": 0}, "on_each_pair's_order": {"agree": 97, "disagree": 0, "too_close_to_tell": 8}, "mean_difference": -2.43, "mean_absolute_difference_as_percent_of_the_mean_size": 6.2, "mean_absolute_difference_in_changes_between_members_as_percent_of_their_mean_size": 7.5}, "PBE0-D3(BJ) against ωB97M-V": {"on_each_member's_sign": {"agree": 15, "disagree": 0}, "on_each_pair's_order": {"agree": 98, "disagree": 0, "too_close_to_tell": 7}, "mean_difference": -5.88, "mean_absolute_difference_as_percent_of_the_mean_size": 12.5, "mean_absolute_difference_in_changes_between_members_as_percent_of_their_mean_size": 11.3}, "r²SCAN-D4 against ωB97M-V": {"on_each_member's_sign": {"agree": 14, "disagree": 0, "too_close_to_tell": 1}, "on_each_pair's_order": {"agree": 99, "disagree": 0, "too_close_to_tell": 6}, "mean_difference": -8.39, "mean_absolute_difference_as_percent_of_the_mean_size": 14.2, "mean_absolute_difference_in_changes_between_members_as_percent_of_their_mean_size": 9.9}}}, {"quantity": "the enthalpy of the fastest path's highest saddle over the free reactants at 298 K, in kJ/mol", "methods_and_checks": ["Single points in def2-TZVPD in PySCF, on ωB97X-D3(BJ) structures (or in a few cases ωB97X-V's) that the learned potential OrbMol-v2 proposed, with harmonic thermal terms. Each is one reaction of free molecules in the gas, which was listed by rule, and the pair may react faster in another way. Against measurements on small molecules, ωB97M-V missed three of our five marks. Its reaction enthalpies are off by 7 kJ/mol on average (8%) in 27 cases with no transition metal, which passed, and by 20 (24%) in 14 with one, which missed. Its 16 rates of abstraction are off threefold on average, which passed. Its 12 other rates are off twentyfold, and their changes between like cases by 106%, which missed. The worst are its only two of transition metals: Ti(NMe2)4 with NH3 is ten million times too slow, for no known reason, and Fe(CO)4 with H2, which changes spin, 20,000 times too fast. Its 20 activation energies are off by 7 kJ/mol (42%), which missed. In that order CCSD(T), which lacks that Ti case, is off by 6%, 16%, elevenfold, eightfold and 21%. Four more cases have no calculated rate. Nearly all the rates are of silanes and germanes, and none is of Mo, W, Ru, Rh or Ir, nor of an exchange between centres, a silylation, an addition to an oxo or a transfer of O."], "members": [{"member": "Ru(CH2CHCH2)2(cod) + Al(CH3)3 → Ru(CH2CHCH2)(CH3)(cod) + Al(CH2CHCH2)(CH3)2 (cod is 1,5-cyclooctadiene, C8H12)", "note": "Its own record has doubts.", "ωB97M-V": 97.8, "PW6B95-D3(BJ)": 92.0, "PBE0-D3(BJ)": 101.1, "r²SCAN-D4": 104.5}, {"member": "Ru(CH2CHCH2)2(cod) + AlCl3 → Ru(CH2CHCH2)(cod)Cl + Al(CH2CHCH2)Cl2 (cod is 1,5-cyclooctadiene, C8H12)", "ωB97M-V": 10.3, "PW6B95-D3(BJ)": 3.6, "PBE0-D3(BJ)": 3.8, "r²SCAN-D4": 5.6}, {"member": "Ru(CH2CHCH2)2(cod) + AlH3 → RuH(CH2CHCH2)(cod) + AlH2(CH2CHCH2) (cod is 1,5-cyclooctadiene, C8H12)", "note": "Its own record has doubts.", "ωB97M-V": 44.8, "PW6B95-D3(BJ)": 31.4, "PBE0-D3(BJ)": 31.3, "r²SCAN-D4": 26.8}, {"member": "Ru(CH2CHCH2)2(cod) + BH3 → RuH(CH2CHCH2)(cod) + BH2CH2CHCH2 (cod is 1,5-cyclooctadiene, C8H12)", "note": "Its own record has doubts.", "ωB97M-V": 41.1, "PW6B95-D3(BJ)": 31.1, "PBE0-D3(BJ)": 30.2, "r²SCAN-D4": 33.9}, {"member": "Ru(CH2CHCH2)2(cod) + CH3OH → Ru(CH2CHCH2)(CH3O)(cod) + CH3CHCH2 (cod is 1,5-cyclooctadiene, C8H12)", "ωB97M-V": 85.7, "PW6B95-D3(BJ)": 84.4, "PBE0-D3(BJ)": 79.3, "r²SCAN-D4": 61.5}, {"member": "Ru(CH2CHCH2)2(cod) + HCOOH → Ru(CH2CHCH2)(HCOO)(cod) + CH3CHCH2 (cod is 1,5-cyclooctadiene, C8H12)", "note": "Its own record has doubts.", "ωB97M-V": 39.0, "PW6B95-D3(BJ)": 44.9, "PBE0-D3(BJ)": 38.8, "r²SCAN-D4": 26.4}, {"member": "Ru(CH2CHCH2)2(cod) + HCl → Ru(CH2CHCH2)(cod)Cl + CH3CHCH2 (cod is 1,5-cyclooctadiene, C8H12)", "ωB97M-V": 65.6, "PW6B95-D3(BJ)": 59.9, "PBE0-D3(BJ)": 69.6, "r²SCAN-D4": 65.5}, {"member": "Ru(CH2CHCH2)2(cod) + HI → Ru(CH2CHCH2)(cod)I + CH3CHCH2 (cod is 1,5-cyclooctadiene, C8H12)", "ωB97M-V": 41.1, "PW6B95-D3(BJ)": 32.3, "PBE0-D3(BJ)": 26.9, "r²SCAN-D4": 28.1}, {"member": "Ru(CH2CHCH2)2(cod) + N2H4 → Ru(CH2CHCH2)(NH2NH)(cod) + CH3CHCH2 (cod is 1,5-cyclooctadiene, C8H12)", "note": "Its own record has doubts.", "ωB97M-V": 99.5, "PW6B95-D3(BJ)": 92.7, "PBE0-D3(BJ)": 80.8, "r²SCAN-D4": 61.2}, {"member": "Ru(CH2CHCH2)2(cod) + Si2H6 → RuH(CH2CHCH2)(cod) + CH2CHCH2SiH2SiH3 (cod is 1,5-cyclooctadiene, C8H12)", "ωB97M-V": 107.6, "PW6B95-D3(BJ)": 101.9, "PBE0-D3(BJ)": 97.0, "r²SCAN-D4": 114.3}, {"member": "Ru(CH2CHCH2)2(cod) + SiH2Cl2 → Ru(CH2CHCH2)(cod)Cl + SiH2ClCH2CHCH2 (cod is 1,5-cyclooctadiene, C8H12)", "note": "Its own record has doubts.", "ωB97M-V": 135.2, "PW6B95-D3(BJ)": 126.9, "PBE0-D3(BJ)": 126.0, "r²SCAN-D4": 129.5}, {"member": "Ru(CH2CHCH2)2(cod) + SiH3N(CH3)2 → Ru(CH2CHCH2)(N(CH3)2)(cod) + SiH3CH2CHCH2 (cod is 1,5-cyclooctadiene, C8H12)", "note": "Its own record has doubts.", "ωB97M-V": 176.4, "PW6B95-D3(BJ)": 172.7, "PBE0-D3(BJ)": 179.0, "r²SCAN-D4": 184.4}, {"member": "Ru(CH2CHCH2)2(cod) + SiH4 → Ru(CH2CHCH2)(SiH3)(cod) + CH3CHCH2 (cod is 1,5-cyclooctadiene, C8H12)", "note": "Its own record has doubts.", "ωB97M-V": 72.7, "PW6B95-D3(BJ)": 74.9, "PBE0-D3(BJ)": 62.4, "r²SCAN-D4": 75.6}, {"member": "Ru(CH2CHCH2)2(cod) + Zn(C2H5)2 → Ru(CH2CHCH2)(C2H5)(cod) + Zn(CH2CHCH2)(C2H5) (cod is 1,5-cyclooctadiene, C8H12)", "ωB97M-V": 98.8, "PW6B95-D3(BJ)": 95.0, "PBE0-D3(BJ)": 95.1, "r²SCAN-D4": 88.8}], "agreement": {"margin": 4.0, "all methods": {"on_each_member's_sign": {"agree": 13, "disagree": 0, "too_close_to_tell": 1}, "on_each_pair's_order": {"agree": 74, "disagree": 7, "too_close_to_tell": 10}}, "PW6B95-D3(BJ) against ωB97M-V": {"on_each_member's_sign": {"agree": 13, "disagree": 0, "too_close_to_tell": 1}, "on_each_pair's_order": {"agree": 82, "disagree": 1, "too_close_to_tell": 8}, "mean_difference": -5.14, "mean_absolute_difference_as_percent_of_the_mean_size": 7.9, "mean_absolute_difference_in_changes_between_members_as_percent_of_their_mean_size": 10.9}, "PBE0-D3(BJ) against ωB97M-V": {"on_each_member's_sign": {"agree": 13, "disagree": 0, "too_close_to_tell": 1}, "on_each_pair's_order": {"agree": 78, "disagree": 3, "too_close_to_tell": 10}, "mean_difference": -6.74, "mean_absolute_difference_as_percent_of_the_mean_size": 10.2, "mean_absolute_difference_in_changes_between_members_as_percent_of_their_mean_size": 16.4}, "r²SCAN-D4 against ωB97M-V": {"on_each_member's_sign": {"agree": 14, "disagree": 0}, "on_each_pair's_order": {"agree": 77, "disagree": 3, "too_close_to_tell": 11}, "mean_difference": -7.82, "mean_absolute_difference_as_percent_of_the_mean_size": 14.2, "mean_absolute_difference_in_changes_between_members_as_percent_of_their_mean_size": 29.4}}}]}